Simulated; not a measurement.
{"formula": "Sc6Rh5Al7", "space_group": "P6_3/mcm", "property": "plasma frequency and Fermi velocity", "method": {"name": "r²SCAN", "program": "The DFT code and BoltzTraP2 26.3.1", "known_error": "In our tests on 28 metals, its plasma frequencies missed the measured ones by 13% in the median and were mostly too high, most of all in the magnets Fe and FeSn, at 1.7 and 2.6 times the measured."}, "notes": ["BoltzTraP2 interpolated the bands from 1360 irreducible k-points. The sums over the Fermi surface are at 300 K, without spin–orbit coupling. The plasma frequency is Drude's, unscreened. All electrons are taken to have one mean free path λ, which isn't calculated. Correlations that make electrons heavier are left out."], "values": {"plasma_frequency_eV": 2.02, "rms_fermi_velocity_1e5_m_per_s": 2.4, "resistivity_times_mean_free_path_1e-16_ohm_m2": 31.8, "lowest_plasma_frequency_eV": 1.75, "highest_plasma_frequency_eV": 2.48, "resistivity_times_mean_free_path_along_best_axis_1e-16_ohm_m2": 22.4, "resistivity_times_mean_free_path_along_worst_axis_1e-16_ohm_m2": 40.4}, "structure": {"cell": {"a": 9.162, "c": 8.233}, "sites": [["Sc", "12k", 0.326, 0, 0.0583], ["Rh", "4d", "1/3", "2/3", 0], ["Rh", "6g", 0.8237, 0, 0.25], ["Al", "2b", 0, 0, 0], ["Al", "12j", 0.1666, 0.6701, 0.25]], "relaxed_in": "r²SCAN", "starting_structure": "a guess, made by putting other elements into another crystal's structure, and relaxing or resizing it with learned potentials"}, "ground_state": {"method": "r²SCAN", "program": "dft", "energy_above_hull_meV_per_atom": 0, "magnetic_order": "none"}, "notes_on_the_results": {"notes": ["The plasma frequency is 1.75 eV in the ab plane and 2.48 along c, with a root mean square of 2.02. On their own k-mesh, these sums have 0.45 states per eV and atom at the Fermi level.", "The resistivity times λ is 40.4 × 10⁻¹⁶ Ω m² in the ab plane and 22.4 along c, with a harmonic mean of 31.8."]}, "run_times": {"this_property": ["r²SCAN single point with band energies, 13 runs (36 atoms, 5×5×5 k-mesh): from 24 s (bands at 84 k-points) to 3.8 min (bands at 454 k-points) on 16 vCPUs, summing to 23 min.", "BoltzTraP2, band interpolation and Boltzmann transport, 6 runs (36 atoms): from 3 s (13 bands, 20 irreducible k-points) to 24 s (14 bands, 1,360 irreducible k-points) on 4 vCPUs (AMD EPYC), summing to 44 s.", "Together these used 6.1 vCPU-hours."]}}